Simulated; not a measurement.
{"formula": "Fr3NbF7", "space_group": "Cm", "property": "magnetic ground state among collinear orders", "method": {"name": "r²SCAN", "program": "dft", "known_error": "On insulators without a U in our tests, it told rightly whether a magnet has a net moment or is an antiferromagnet in 124 of 135, missed measured ordered moments by 0.4 μB on average, and gave an order to 9 of 22 that really have none."}, "notes": ["The moments are spins alone, and a site's is that within a sphere whose radius is about 0.4 of its atom's shortest bond. That holds only a third to three quarters of a 4d or 5d ion's spin.", "The values with spin–orbit coupling rest on a further run, with no atom moved and the spins started along c. All the others leave it out.", "Nearly all the compounds of Fr from which the hull is built are copies of like elements' compounds, so a missing competing phase is likelier than usual."], "caution": "Some of these results are doubtful; see the notes after them.", "structure": {"cell": {"a": 9.289, "b": 9.114, "c": 7.385, "beta": 123.77}, "sites": [["Fr", "2a", 0, 0, 0], ["Fr", "4b", 0.0036, 0.2606, 0.4933], ["Nb", "2a", 0.4591, 0, 0.9602], ["F", "2a", 0.1897, 0, 0.7621], ["F", "2a", 0.372, 0, 0.16], ["F", "2a", 0.6131, 0, 0.8432], ["F", "4b", 0.1317, 0.3522, 0.1811], ["F", "4b", 0.3884, 0.1978, 0.7967]], "relaxed_in": "r²SCAN", "starting_structure": "a guess, made by putting other elements into another crystal's structure, with its cell estimated from like compounds, by learned potentials and a fit to DFT's volumes"}, "values": {"magnetic_order": "ferromagnetic", "kind_of_order_is_decided_in_this_method": false, "net_moment_μB_per_formula_unit": 1.0, "magnetisation_T": 0.045, "site_moments_μB": {"Nb": 0.51}, "with_spin_orbit": {"sizes_of_spin_moments_μB": {"Nb": 0.51}, "net_spin_moment_μB_per_formula_unit": 1.0}, "without_it_on_the_same_k_points": {"sizes_of_spin_moments_μB": {"Nb": 0.51}, "net_spin_moment_μB_per_formula_unit": 1.0}}, "ground_state": {"method": "r²SCAN", "program": "dft", "energy_above_hull_meV_per_atom": 30}, "notes_on_the_results": {"notes": ["The lowest orders that were compared lie within 1 meV per magnetic atom of each other, so in this method the crystal would order only below about 10 K, if at all, unless other pairs of spins couple more strongly.", "The magnetic order is undecided, since the lowest states are too close to rank with confidence. One of them has opposed spins and no net moment, and the values are for another.", "This is the lowest state found from seven collinear starts. With the full k-points, and relaxed only where that promised a gain, the best other state, in which the share of Nb–Nb pairs that are opposed is all at 6.51 Å and all at 7.39 Å, lies within 0.1 meV per Nb of it.", "Without a U, the gap in r²SCAN of a compound with moments on an open d shell can be several times too narrow."]}}